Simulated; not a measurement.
{"property": "energy of slip along a plane", "host": "Ir", "host_structure": "fcc", "slip": "slip by 1/6[1 1 -2] on (1 1 1)", "condition": "+3% of normal strain", "series": ["The slip by 1/6[1 1 -2] on (1 1 1) in fcc Ir, by normal strain"], "definition": "It's the generalised stacking-fault energy: the excess over the perfect crystal, for each unit of area, as the crystal above a plane slips on that below. Its highest value is the unstable fault energy, and isn't a dislocation's Peierls barrier. On the straight path the atoms and the cell relax only along the normal. No atom relaxes along the vector, and the plane keeps its smallest cell, so a lower route may exist. The strain lies along the normal, with the plane's lattice held. Every functional's energy is at r²SCAN's constant normal stress, and counts the work done against that, which is most of the strain's effect, so their agreement on it says little.", "method": "r²SCAN, with plane waves and PAW, in a leaning periodic cell of 10 atoms with no vacuum, and one slip plane in its 23 Å. The learned potential PET-MAD mapped 77 shifts, up to 0.6 Å to either side of the straight path, in the unstrained neutral crystal. It found no route over 4% lower, and r²SCAN's top fell by under 2% when it was shaken and freed sideways. The plane waves faded out smoothly about a cutoff of 570 eV, with Gaussian smearing of 0.2 eV, and energies are taken to zero width. It was relaxed on 17×17×2 (generalised) k-points, and its energy is on 32×32×4 (generalised). The DFT code's search for lower electronic states ran on each final structure, and included magnetic ones. PBEsol, RPBE and LDA repeated the highest points and the end as single points on r²SCAN's structures, at 330, 330 and 330 eV. The structures were scaled by 0.996 for PBEsol, 1.011 for RPBE and 0.991 for LDA, which brings the pure host to that functional's own volume. There is no spin–orbit coupling, and no vibration or temperature. Neighbours are listed out to 3.32 Å, or to 1.22 times the nearest one's distance if that is more.", "known_errors": "The energy of slip hasn't been checked against measurements. Cells half as long again moved six curves' tops by 0.3% on average. A search on a wider grid, with about four times the points, found no lower unbroken path for any of 20 curves drawn at random. The effect of strain or of carriers hasn't been checked against measurements.", "geometry_r2SCAN": {"vector_in_the_printed_cells_ang": [1.36, 0.785, 0.0], "its_length_ang": 1.57, "gap_between_the_atomic_planes_ang": 2.287}, "straight_path": {"highest_energy_mJ_per_m2": {"r2SCAN": 576, "PBEsol": 579, "RPBE": 482, "LDA": 600}, "agreement": "The methods agree on the sign. They span 118, or 21% of their mean size.", "its_share_of_the_vector": 0.6, "steepest_slope_r2SCAN_GPa": 10.1, "curve_r2SCAN": {"share_of_the_vector": [0.1, 0.2, 0.3, 0.4, 0.5, 0.6, 0.7, 0.8, 0.9, 1.0], "energy_mJ_per_m2": [65.1, 211, 363, 480, 551, 576, 557, 501, 431, 397], "restoring_stress_GPa": [7.46, 9.97, 8.62, 5.86, 2.95, 0.14, -2.51, -4.39, -3.98, 0.0], "expansion_along_the_normal_ang": [0.01, 0.03, 0.06, 0.08, 0.1, 0.1, 0.08, 0.06, 0.04, 0.04], "shortest_distance_across_the_plane_ang": ["Ir–Ir 2.74", "Ir–Ir 2.74", "Ir–Ir 2.75", "Ir–Ir 2.76", "Ir–Ir 2.77", "Ir–Ir 2.78", "Ir–Ir 2.78", "Ir–Ir 2.78", "Ir–Ir 2.78", "Ir–Ir 2.81"]}, "at_the_highest_point_r2SCAN": {"on_the_coarser_mesh_mJ_per_m2": 618, "nearest_inequivalent_atoms": [{"element": "Ir", "height_ang": -3.48, "neighbours_ang": "6 Ir at 2.719, 3 Ir at 2.763, 3 Ir at 2.770", "bader_charge_e": 0.02}, {"element": "Ir", "height_ang": -1.21, "neighbours_ang": "6 Ir at 2.719, 3 Ir at 2.763, 2 Ir at 2.777, 1 Ir at 3.266", "bader_charge_e": -0.02}], "cell_ang": [[2.719, 0.0, 0.0], [1.359, 2.355, 0.0], [-0.544, 1.256, 22.964]], "atoms_ang": ["Ir 1.359 0.785 1.095", "Ir 2.719 1.570 3.382", "Ir 1.359 2.355 5.669", "Ir 1.359 0.785 7.951", "Ir 2.719 1.570 10.225", "Ir 2.175 2.826 12.641", "Ir 2.175 1.256 14.916", "Ir 0.816 2.041 17.197", "Ir 2.175 2.826 19.484", "Ir 2.175 1.256 21.771"]}}, "energy_at_the_straight_path's_end_mJ_per_m2": {"r2SCAN": 397, "PBEsol": 350, "RPBE": 314, "LDA": 361}, "perfect_crystal_r2SCAN": {"space_group": "Fm-3m (225)", "unstrained_cell_to_which_the_indices_refer": {"a_ang": 3.845, "b_ang": 3.845, "c_ang": 3.845, "alpha": 90.0, "beta": 90.0, "gamma": 90.0}, "bulk_modulus_at_fixed_shape_and_sites_GPa": 377, "stress_xx_yy_zz_GPa_tension_positive": [5.0, 5.0, 19.5], "atoms": [{"element": "Ir", "neighbours_ang": "6 Ir at 2.719, 6 Ir at 2.774", "bader_charge_e": 0.0}]}, "run_times": ["r²SCAN relaxation of the perfect crystal, in the DFT code (1 atoms): 14 s on 8 vCPUs (AMD EPYC).", "a search of paths of slip on the learned potential PET-MAD (6 atoms): 20 s on 16 vCPUs (Intel Xeon).", "r²SCAN single points of the perfect crystal, in the DFT code (10 atoms): 245 s on 8 vCPUs (AMD EPYC).", "r²SCAN relaxations and single points along a slip, in the DFT code (10 atoms): 2,086 s on 16 vCPUs (AMD EPYC).", "r²SCAN relaxations and single points along a slip, in the DFT code, in which at least one calculation stopped for want of memory (10 atoms): 330 s on 16 vCPUs (AMD EPYC).", "PBEsol search for the perfect crystal's volume, in the DFT code (1 atoms): 5 s on 8 vCPUs (AMD EPYC).", "PBEsol single points on r²SCAN's structures, in the DFT code (10 atoms): 104 s on 16 vCPUs (AMD EPYC).", "RPBE search for the perfect crystal's volume, in the DFT code (1 atoms): 4 s on 8 vCPUs (AMD EPYC).", "RPBE single points on r²SCAN's structures, in the DFT code (10 atoms): 117 s on 16 vCPUs (AMD EPYC).", "LDA search for the perfect crystal's volume, in the DFT code (1 atoms): 4 s on 8 vCPUs (AMD EPYC).", "LDA single points on r²SCAN's structures, in the DFT code (10 atoms): 102 s on 16 vCPUs (AMD EPYC)."]}